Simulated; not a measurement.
{"material": "Fm-3m Co(111) on R-3m Bi₂Te₂Se(0001)", "family": "metals on semiconductors and insulators", "design": {"substrate": "Bi2Te2Se", "film": "Co Fm-3m", "fit": 1}, "method": "One abrupt interface between two stoichiometric slabs in vacuum, at 0 K, with the film strained to the substrate. Indices are on the axes of each space group's standard setting. Each crystal was relaxed beforehand in r²SCAN+rVV10 in VASP. The learned potential PET-MAD ranked its faces and endings, and with D3 chose the arrangement, and but for magnetic metals and some other magnets set the film's thinning and inner displacements and each slab's far face, which DFT holds as they are. r²SCAN+rVV10 in our DFT code (PAW, 480 eV, dipole correction) relaxed up to 6 Å on each side of the interface, and the same atoms of each slab alone, for up to three pairs of endings. The values are those of the pair with the highest work of separation less the cost of its two cuts, which is the potential's less what the bare slabs gain in DFT. Band edges are those of the unstrained bulk crystals in HSE06, plus any spin–orbit shift, lined up by the atoms' potentials in each slab's middle, and followed to the interface along any field there. The spin–orbit shifts of Bi₂Te₂Se are HSE06's own, on that build. They're how far the whole zone's edges move, against the mean potential, when the coupling is turned on.", "check_against_measurements": {"summary": "The barriers were compared with published measurements on 249 pairs, whatever face was measured and with a pair's two barriers related by its measured gap, and were 0.45 eV off for electrons and 0.53 for holes (root mean square), with the largest misses on wide gaps. Their differences between two substrates under one metal beat predicting none, though for electrons only narrowly without the gaps of over 5 eV, but those between two metals on one substrate didn't: they were 0.44 eV off against 0.38, though 70% of those measured at 0.2 eV or more had the right sign. The works were compared with those of 62 pairs, mostly from liquid drops on ceramics or glass and then raised by 28% (the median by which the solid metals' calculated surface energies exceed their liquids' measured surface tensions), and were 0.76 J/m² too high on average, most of all on nitrides, SiC and diamond, and their differences were worse than predicting none (1.04 against 0.54 J/m²). The dipole is unchecked. Where two metals' barriers were calculated to differ by 0.65 eV or more, the measured difference was typically a third of that, so a ranking of metals is the calculation's, and may not hold in real contacts. The 25 electron barriers that were calculated at 0.6 eV or less, with 1.5 eV or more for holes, were 0.5 eV too low on average. About a fifth of the library was added after this comparison: most of its magnets, ordered alloys and semimetals, every crystal of over 24 atoms, and those with Pr, Nd or a noble gas. Eleven electron barriers with those metals, seven of them Cr's, were then 0.77 eV off, or 0.43 without Cr on BN, which was 2.2 eV too low. Three more were stopped unfinished.", "properties": {"electron barrier": {"bar": "missed, with an error in a change of substrate of 0.63 eV, against a bar of 0.40 and 1.31 for predicting no change", "least_change_taken_as_resolved": "0.65 eV"}, "hole barrier": {"bar": "missed, with an error in a change of substrate of 0.80 eV, against a bar of 0.40 and 1.71 for predicting no change", "least_change_taken_as_resolved": "0.8 eV"}}, "failed": {"a barrier's change between two metals on one substrate": "an error of 0.44 eV, against a bar of 0.40 and 0.38 for predicting no change", "work of separation": "an error in a change of 1.04 J/m², against a bar of 0.45 and 0.54 for predicting no change"}}, "known_limit": "Against measurements of liquid metals on crystals with a gap, this method's works of separation did worse than predicting no change. They are those of ideal, clean faces, and can be many times the measured ones, above all on diamond, SiC and nitrides. Our DFT code often warns that a k-mesh, which is shifted off Γ, lacks the crystal's symmetry. For 107 bulk crystals with that warning, the HSE06 gaps were within 0.1 eV of VASP's. Its effect on the slabs is untested.", "warnings": ["Nothing tests how far the two crystals would react in time, or whether this interface could be grown. Other faces, endings or oxygen contents can give very different values."], "caution": "Some of these results are doubtful; see the notes after them.", "substrate": {"formula": "Bi2Te2Se", "space_group": "R-3m", "lattice_lengths_A": [4.306, 4.306, 30.945], "face": "(0001)", "cells_in_the_ending": 1, "outer_planes_before_relaxing": "Te, Bi at 1.8 Å", "on_the_relaxed_bare_face": "each element's outermost atom lies at a depth of 0.0 Å for Te, 1.8 Å for Bi and 3.6 Å for Se", "hse06_gap_eV": 0.24, "r2scan_rvv10_gap_without_spin_orbit_coupling_eV": 0.54, "spin_orbit_coupling_included": true, "bare_ionisation_energy_eV": 5.41, "bare_electron_affinity_eV": 5.17}, "film": {"formula": "Co", "space_group": "Fm-3m", "lattice_lengths_A": [3.502, 3.502, 3.502], "face": "(111)", "cells_in_the_ending": 1, "outer_planes_before_relaxing": "Co, Co at 2.0 Å", "note": "The lattice lengths are the unstrained crystal's, and the bare levels the strained film's.", "bare_work_function_eV": 5.18}, "fit": "3 cells of Co(111) on 1 of Bi₂Te₂Se(0001), with [11-2] along [1-210], in 16.1 Å² and 33 atoms; the film is strained by +0.4% and +0.4% in the plane and −0.4% along its normal", "values": {"electron_barrier_eV": null, "hole_barrier_eV": null, "work_of_separation_J_per_m2": 1.21, "shortest_distance_across_A": 2.65, "interface_dipole_eV": null}, "standard_errors": {"electron_barrier_eV": null, "hole_barrier_eV": null, "interface_dipole_eV": null}, "definitions": {"electron_barrier_eV": "The substrate's conduction edge less the Fermi level.", "hole_barrier_eV": "The Fermi level less the substrate's valence edge.", "work_of_separation_J_per_m2": "The energy to part the interface into two relaxed slabs, with the film still strained.", "shortest_distance_across_A": "The shortest distance between an atom of the substrate and one of the film.", "interface_dipole_eV": "How far joining raises the film's levels against the substrate's, from where a common vacuum level puts them.", "standard_errors": "Rough allowances for tied endings, a field in a slab, charge in r²SCAN's bands or a semimetal's gap on the k-mesh. They aren't statistical, and leave out the method's own error."}, "search": ["the learned potential PET-MAD, with D3's dispersion, relaxed 32 placings, and has a work of separation of 1.79 J/m² for this one", "Bi₂Te₂Se ends, before relaxing and in one cell of its face, in Te, Bi at 1.8 Å", "the potential has no spin, and was given Ni in place of Co", "in the search, ferromagnetic Co kept its bulk's structure throughout"], "other_endings": [], "bonding": "shortest distance across 2.65 Å (Co–Te, the film's atom first); contacts within 1.17 times their covalent radii and 0.7 Å of both atoms' shortest: Co–Te 18.7 per nm² at 2.65–2.66 Å", "structure": {"cell_A": [[4.306, 0.0, 0.0], [-2.153, 3.729, 0.0], [0.0, 0.0, 53.76]], "symbols": "Te Bi Se Bi Te Te Bi Se Bi Te Te Bi Se Bi Te Co Co Co Co Co Co Co Co Co Co Co Co Co Co Co Co Co Co", "substrate_atoms": 15, "positions_from_the_learned_potential_A": [[0.01, 0.0, 6.86], [2.16, 1.25, 8.61], [0.0, 2.49, 10.46], [4.31, 0.0, 12.3], [2.15, 1.24, 14.06], [0.0, 2.49, 17.16], [4.31, 0.0, 18.92], [2.15, 1.24, 20.77], [-0.0, 2.49, 22.61], [2.15, 3.73, 24.37], [2.15, 1.24, 27.48], [-0.0, 2.49, 29.23], [2.15, 3.73, 31.13], [2.14, 1.24, 32.88], [-0.02, 2.48, 34.74], [1.41, 2.49, 46.9], [2.13, 1.25, 44.89], [2.85, 2.49, 42.88], [1.41, 2.49, 40.86], [2.13, 1.25, 38.85], [2.85, 2.49, 36.84], [1.41, 0.01, 46.9], [-0.02, 2.49, 44.89], [2.85, 0.01, 42.88], [1.41, 0.01, 40.86], [-0.02, 2.49, 38.85], [2.85, 0.01, 36.84], [3.57, 1.25, 46.9], [4.28, 0.01, 44.89], [0.7, 1.25, 42.88], [3.57, 1.25, 40.86], [4.28, 0.01, 38.85], [0.7, 1.25, 36.84]], "relaxed_positions_A": [[0.01, 0.0, 6.86], [2.16, 1.25, 8.61], [0.0, 2.49, 10.46], [4.31, 0.0, 12.3], [2.15, 1.24, 14.06], [0.0, 2.49, 17.16], [4.31, 0.0, 18.92], [2.15, 1.24, 20.77], [0.0, 2.49, 22.61], [2.15, 3.73, 24.37], [2.15, 1.24, 27.48], [0.0, 2.49, 29.23], [2.14, 3.72, 31.09], [2.14, 1.24, 32.84], [-0.02, 2.48, 34.69], [1.42, 2.5, 46.92], [2.14, 1.26, 44.91], [2.85, 2.5, 42.89], [1.41, 2.49, 40.89], [2.13, 1.25, 38.87], [2.83, 2.49, 36.91], [1.42, 0.01, 46.92], [-0.02, 2.5, 44.91], [2.85, 0.01, 42.89], [1.42, 0.01, 40.89], [-0.02, 2.49, 38.86], [2.86, 0.02, 36.91], [3.57, 1.26, 46.92], [4.29, 0.01, 44.91], [0.7, 1.26, 42.89], [3.57, 1.25, 40.89], [4.28, 0.0, 38.86], [0.71, 1.23, 36.91]], "largest_force_eV_per_A": 0.039}, "notes_on_the_results": {"warnings": ["Spin–orbit coupling may close or invert Bi₂Te₂Se's gap, so its edges may be out by a few tenths of an eV.", "The Fermi level has reached r²SCAN's own conduction band, whose carriers hold it back, so the barriers are less sure. The edges are read just behind the relaxed atoms.", "The comparison with measurements had no search of the whole zone, and took every spin–orbit shift from r²SCAN, so it doesn't test how the edges of Bi₂Te₂Se are found here."], "why_null": "Values of electron_barrier_eV, hole_barrier_eV and interface_dipole_eV that aren't known to be sound are left out."}, "run_times": ["structure search with the learned potential PET-MAD and D3 (33 atoms): 41 s on 16 vCPUs (AMD EPYC).", "r²SCAN+rVV10 potentials and edges of a bulk crystal in our DFT code (5 atoms): 8 s on 16 vCPUs (AMD EPYC).", "HSE06 band edges of a bulk crystal in our DFT code (5 atoms): 10 s on 16 vCPUs (AMD EPYC).", "r²SCAN+rVV10 relaxation of a slab in our DFT code, 3 runs (15 to 33 atoms): 25 to 355 s each on 16 vCPUs (AMD EPYC, Intel Xeon).", "r²SCAN+rVV10 single point of a slab in our DFT code, 3 runs (15 to 33 atoms): 31 to 630 s each on 16 vCPUs (AMD EPYC, Intel Xeon).", "HSE06 band edges of Bi₂Te₂Se, at listed points and over the zone, in our DFT code (5 atoms): 17 s on 16 vCPUs (Intel Xeon).", "HSE06 band edges of Bi₂Te₂Se over the zone, without and with spin–orbit coupling, each started from r²SCAN, in our DFT code (5 atoms): 172 s on 16 vCPUs (Intel Xeon)."]}